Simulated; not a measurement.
{"what": "One Ar atom of 75 eV hits Si(100)-(2×1), with one Br on each dimer atom, along the normal, as an ion from a plasma would", "aimed_at": "point 1 of an evenly scattered sequence", "series": "Other records change one of the energy, the projectile, the angle, the aim and the surface.", "method": "Born–Oppenheimer dynamics on r²SCAN forces from plane-wave PAW DFT in VASP, at a cutoff of 400 eV, with the PAW files Si_GW, H_GW, Br_GW and Ar_GW, the Γ point, Gaussian smearing of 0.08 eV and no dipole correction. Our script moved the atoms by velocity Verlet, with a varying time step. The slab was relaxed in r²SCAN, to forces of 0.04 eV/Å, and starts at rest, with no thermal or zero-point motion. The Ar arrives as a neutral atom with 75 eV far from the surface, and stands for an ion that has been neutralised on its way in. The atoms at the slab's back are on weak springs, with friction and a mass of at least 16 daltons, so that they take up the shock as a deep solid would. Atoms over 6.1 Å to the side of the first contact have a weaker friction, which takes up what would have spread sideways, unless the projectile has touched them or they're off their sites. Spin-polarised states are tried as atoms come loose. They're also tried every 70 steps while a bond is broken. From 700 fs on, up to 32 more trials come every four steps while a recoil of B, C, N, O, S, Se, Mo or W that has been torn from its bonds has no moment, or has come back with a high spin (when a lower one is tried), and up to 20 of them every ten steps while a bond is broken and there's no spin. A torn recoil counts as loose. If a trial's state is lower, and the atom or group that gains the moment is loose, that gets the difference back as motion, having been pulled back by too high a state. Otherwise the difference is lost. Whatever comes clear of the slab is taken out of the cell, and its energy is corrected for the rest of its way by calculating it and the slab apart. The run ends 60 fs after the last atom had 1 eV or was on its way out, or at a limit of time or steps. It goes on for up to 510 fs after the hardest collision while a halogen, or a projectile heavier than He, is driven in and most of the energy is potential, since it may then rebound. This one reached its limit at 700 fs, and was continued while something was on its way out, for up to half as long again. If a bond has changed, an atom other than H is over 2 Å from its place, or the slab has gained or lost an atom, it's then relaxed with its back held, which is a sudden quench.", "surface": "The slab was cut from the bulk crystal, with 7 atomic layers and an H-capped back. The lowest 2 layers and their H are held. For this impact it was repeated sideways, to 2 times the area and thickened by 2.7 Å of its crystal. The cell is Si₁₄₄Br₁₆H₃₂, over 236 Å², and 13.7 Å thick. Here only 64 atoms count as its back, and the rest are free.", "known_errors": "This is one trajectory, and no yield or mean. The first collision changes smoothly with the aim and the energy, but what leaves and what damage stays can change wholly with a shift of a few tenths of an Å, as a real surface's vibrations would bring. The surface is undamaged, where one under a plasma is soon disordered. The electrons stay in their ground state, so an ion's neutralisation energy and any heating of the electrons are left out. Along the part of its path that lies no more than 1 Å outside the slab, Lindhard and Scharff's formula puts the projectile's loss to them at 2.6 eV (3% of its energy), which is only a rough guide for so slow an atom. The usual cells' sizes and frictions were tested with the learned potential NEP89 and a ZBL repulsion, on 780 impacts of Ar at 25 to 75 eV on 13 surfaces, against cells of about 800 to 1,500 atoms, which for the amorphous ones were wider but no deeper. The projectile's fate was the same in 97%, and the energy that it kept differed by a mean 0.4% of the impact's. Where either cell lost an atom off its top, both lost as many in about 70%. The counts of broken bonds differed by 28% of their mean. This sort of impact hasn't been checked against measurements.", "doubts": ["Some of these results are doubtful; see the notes after them."], "depths": "Depths count down from the host's top, which is the highest atom of its own elements in the slab at rest, outside any loose molecule, and are negative above that. Bonds are judged by distance.", "first_atoms_near_the_line_of_flight_in_r²SCAN": [{"atom": "Br", "depth_Å": -2.1, "off_the_line_by_Å": 0.93, "bonded_to": "1 Si", "its_shortest_bond_Å": 2.22, "Bader_charge_e": -0.65}, {"atom": "Si", "depth_Å": 0.0, "off_the_line_by_Å": 0.7, "bonded_to": "3 Si and 1 Br", "its_shortest_bond_Å": 2.22, "Bader_charge_e": 0.69}, {"atom": "Si", "depth_Å": 1.2, "off_the_line_by_Å": 1.33, "bonded_to": "4 Si", "its_shortest_bond_Å": 2.35}, {"atom": "Si", "depth_Å": 2.69, "off_the_line_by_Å": 1.8, "bonded_to": "4 Si", "its_shortest_bond_Å": 2.33}], "outcome_in_r²SCAN": "The Ar hasn't left by the end, when it's 1.3 Å above the host's top, with 0.1 eV of kinetic energy. Once relaxed it lies 2.3 Å above the host's top, 3.84 Å from the nearest Br. Knocked off the top: SiBr₂. Once relaxed, atoms of the slab that have moved by over 1 Å: 7 Si and 3 Br (the deepest began 8.0 Å beneath the host's top), of which 4 took a like atom's place. The furthest move is 7.35 Å. Bonds between its remaining atoms that are broken: 18 Si–Si and 2 Si–Br. New ones: 19 Si–Si and 3 Si–Br (2.24 to 2.77 Å).", "the_trajectory_in_r²SCAN": {"fs": 742, "steps": 350, "the_projectile's_greatest_depth_Å": 0.18, "its_closest_approaches_Å": {"Br": 1.4, "Si": 1.38}, "falls_to_a_lower_electronic_state": ["0.11 eV at 63 fs", "0.15 eV at 565 fs"], "what_came_clear": [{"what": "SiBr₂", "through": "the top", "clear_after_fs": 742, "from_depths_Å": [-2.1, 0.0, -2.1], "degrees_from_the_normal": 27, "cost_of_the_rest_of_its_way_when_taken_out_eV": 0.04, "kinetic_energy_of_spinning_and_vibrating_then_eV": 0.63}], "greatest_kinetic_energy_of_one_of_the_slab's_atoms_eV": {"Si": {"in_the_trajectory": 27.82, "from_a_head-on_collision_of_two_free_atoms": 72.72}, "Br": {"in_the_trajectory": 23.97, "from_a_head-on_collision_of_two_free_atoms": 66.66}}, "where_the_energy_is_at_the_end_eV": {"the_motion_of_all_that_left": 1.47, "the_motion_of_all_that_stayed": 7.6, "potential_energy": 24.36, "taken_up_by_friction": 41.17, "lost_in_changes_of_electronic_state": 0.27, "lost_by_the_total's_error": 0.14}, "some_steps": {"columns": ["fs", "the projectile's depth, Å", "its kinetic energy, eV", "its nearest atom, Å", "the slab's kinetic energy, eV", "the potential energy, eV"], "rows": [[0.7, -5.82, 75.02, "Br 3.84", 0.0, -0.01], [4.1, -5.17, 74.97, "Br 3.21", 0.0, 0.04], [7.5, -4.52, 74.28, "Br 2.59", 0.0, 0.73], [11.0, -3.87, 69.9, "Br 2.01", 0.05, 5.07], [14.7, -3.23, 53.16, "Br 1.52", 1.16, 20.71], [17.2, -2.86, 38.61, "Br 1.40", 6.67, 29.94], [19.2, -2.64, 37.89, "Br 1.48", 13.78, 23.31], [23.8, -2.2, 45.8, "Br 2.09", 22.95, 6.25], [68.9, 0.16, 1.18, "Si 1.94", 53.48, 20.25], [253.2, -0.4, 0.14, "Si 2.99", 17.05, 39.86], [463.2, -1.12, 0.09, "Br 3.08", 12.34, 31.76], [715.2, -1.33, 0.06, "Br 3.14", 10.5, 23.63]]}}, "the_hardest_collision": {"about": "The step with the greatest force on the projectile, before anything had left. Its potential energy counts from the slab at rest and the projectile far away, and is a single point in each method on r²SCAN's structures. ", "fs": 17.2, "depth_Å": -2.86, "nearest_atom": "Br", "distance_Å": 1.4, "r²SCAN_force_eV_per_Å": 91.8, "the_projectile's_kinetic_energy_eV": 38.61, "potential_energy_eV": {"r²SCAN": 29.94, "r²SCAN+rVV10": 29.77, "PBEsol": 28.67, "RPBE": 30.13}, "the_methods'_spread": "1.46 eV, which is 2% of the impact's energy"}, "afterwards": {"about": "The slab was relaxed in r²SCAN to forces of 0.07 eV/Å, which can leave a few tenths of an eV of strain. The lasting energy is that of this slab, and of each atom or group that was taken out, relaxed and at rest, over the untouched slab's and the free projectile's. The other methods' are single points on r²SCAN's structures. One k-point couples the damage to its periodic images, so each method's value includes +0.75 eV, by which a shifted 2×2 mesh changes r²SCAN's on the same structures.", "lasting_energy_eV (negative is downhill)": {"r²SCAN": 15.97, "r²SCAN+rVV10": 16.18, "PBEsol": 14.09, "RPBE": 14.08}, "methods_on_its_sign": "they agree", "starting_places_with_no_like_atom_within_1_Å": "5 Si and 4 Br", "net_moment_before_and_after_μB": [0.0, 2.0], "the_projectile's_place": "-5.29 -0.75 2.32", "the_furthest_moves_of_over_1_Å": ["Br from 0.93 0.06 2.10 to 7.23 2.69 -0.60", "Si from -5.81 -1.36 -1.21 to -9.97 -5.37 -5.35", "Si from -0.38 -6.80 -1.21 to -1.39 -2.09 2.26", "Si from -0.45 4.15 -6.64 to -2.62 0.79 -8.71", "Si from 7.78 1.36 -1.21 to 10.67 4.06 -1.07", "Br from -1.79 -2.66 2.10 to 0.55 -0.36 2.01", "Si from 0.89 5.53 -5.29 to -0.45 4.16 -6.69", "Si from -6.73 -3.16 -0.01 to -6.40 -2.37 -1.26", "Si from -1.79 0.05 -7.99 to -0.90 0.78 -7.01", "Br from -4.51 -5.38 2.10 to -5.27 -4.59 2.05"]}, "starting_structure": {"about": "36 atoms at and beneath the first contact, relaxed in r²SCAN. All places are in Cartesian Å, with x and y from the aim, and z from the host's top. The line of flight crosses x = y = 0 at z = 4.09.", "cell": [[10.872, 10.872, 0.0], [-10.872, 10.872, 0.0], [0.0, 0.0, 27.7]], "r²SCAN_gap_on_these_k-points_eV": 1.2, "atoms": ["Br 0.93 0.06 2.10", "Br -1.79 -2.66 2.10", "Br -1.81 2.79 2.10", "Br 3.63 -2.65 2.10", "Br -4.53 0.07 2.10", "Br 3.64 2.78 2.10", "Br 0.91 -5.36 2.10", "Br 0.91 5.51 2.10", "Si 0.41 0.57 0.00", "Si -1.30 2.28 -0.01", "Si -2.31 -2.15 0.00", "Si -4.01 -0.44 -0.01", "Si 3.13 3.29 0.00", "Si 1.42 5.00 -0.01", "Si 4.14 -3.16 -0.01", "Si 1.42 -5.87 -0.01", "Si -0.51 -1.23 -1.20", "Si 2.21 1.49 -1.20", "Si -3.23 -3.94 -1.20", "Si -3.09 1.36 -1.21", "Si -0.38 4.08 -1.21", "Si 2.34 -4.08 -1.21", "Si 5.06 -1.36 -1.21", "Si -5.81 -1.36 -1.21", "Si 0.91 -2.65 -2.45", "Si 3.63 0.07 -2.45", "Si -4.52 2.79 -2.45", "Si -1.80 -5.37 -2.45", "Si -1.80 0.06 -2.69", "Si 0.92 2.78 -2.69", "Si -4.52 -2.66 -2.69", "Si 2.28 -1.29 -3.84", "Si -0.44 -4.01 -3.84", "Si -0.44 1.42 -4.02", "Si -3.16 -1.30 -4.02", "Si 0.95 0.03 -5.29"]}, "notes_on_the_results": {"doubts": ["The run reached its limit of time at 700 fs, and was stopped at 742, while an atom was still fast or loose or might rebound, so more might yet have happened."]}, "run_times": ["r²SCAN relaxation in VASP (192 atoms): 1,240 s on 32 vCPUs (AMD EPYC).", "single points of a free atom or molecule in VASP, in several spin states (r²SCAN), 2 runs (1 to 3 atoms): 32 to 57 s each on 16 vCPUs (AMD EPYC).", "a leg of a r²SCAN trajectory in VASP, 13 runs (193 atoms): 1,593 to 8,008 s each on 32 vCPUs (AMD EPYC, Intel Xeon).", "single points in VASP (r²SCAN, r²SCAN+rVV10, PBEsol, RPBE), 3 runs (190 to 193 atoms): 563 to 886 s each on 32 vCPUs (AMD EPYC, Intel Xeon).", "single points of a free atom or molecule in VASP, in several spin states (r²SCAN, r²SCAN+rVV10, PBEsol, RPBE), 2 runs (1 to 3 atoms): 54 to 63 s each on 16 vCPUs (AMD EPYC).", "r²SCAN relaxation in VASP, after an impact (190 atoms): 8,019 s on 32 vCPUs (AMD EPYC).", "r²SCAN relaxation in VASP, after an impact (3 atoms): 169 s on 4 vCPUs (AMD EPYC).", "single point in VASP (r²SCAN), 2 runs (190 to 192 atoms): 621 to 954 s each on 32 vCPUs (AMD EPYC, Intel Xeon).", "r²SCAN single point in VASP, with Bader's charges by critic2 (192 atoms): 284 s on 32 vCPUs (AMD EPYC)."]}